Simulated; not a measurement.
{"formula": "Fr3Hg2Cl7", "space_group": "I4/mmm", "property": "effective masses", "method": {"name": "r²SCAN+rVV10 without spin–orbit coupling or phonons, as the bare bands' conductivity masses, averaged over each edge's carriers at 300 K", "program": "The DFT code and BoltzTraP2 26.3.1"}, "notes": ["A carrier's mass is the harmonic mean over directions.", "The distance to the next band is the least at one k-point, among the states within 0.1 eV of the edge.", "Spin–orbit coupling on its heavy atoms can change the masses markedly.", "Values are capped at 50 mₑ. A heavier mass is only rough, and the interpolation's noise can make it far too light.", "Coordinates of k are in the reciprocal axes of the conventional cell.", "The remaining notes are on the crystal's structure and ground state.", "Nearly all the compounds of Fr from which the hull is built are copies of like elements' compounds, so a missing competing phase is likelier than usual."], "caution": "Some of these results are doubtful; see the notes after them.", "values": {"electron_mass_mₑ": 0.45, "electron_masses_by_direction_mₑ": {"in the ab plane": 0.34, "along c": 1.6}, "electron_density_of_states_mass_mₑ": 0.51, "effective_density_of_conduction_states_at_300_K_per_cm3": 9e+18, "conduction_bottom_at": "Γ", "distance_to_the_next_conduction_band_eV": 1.44, "hole_mass_mₑ": 0.75, "hole_masses_by_direction_mₑ": {"in the ab plane": 0.5, "along c": "over 50"}, "hole_density_of_states_mass_mₑ": 2.1, "effective_density_of_valence_states_at_300_K_per_cm3": 7.5e+19, "valence_top_at": "zone-boundary point k = (0.5, 0.5, 0.5)", "distance_to_the_next_valence_band_eV": 0.0}, "structure": {"cell": {"a": 5.339, "c": 27.52}, "sites": [["Fr", "2a", 0, 0, 0], ["Fr", "4e", 0, 0, 0.1806], ["Hg", "4e", 0, 0, 0.4029], ["Cl", "2b", 0, 0, 0.5], ["Cl", "4e", 0, 0, 0.3084], ["Cl", "8g", 0, 0.5, 0.0932]], "relaxed_in": "r²SCAN+rVV10", "starting_structure": "a guess, made by putting other elements into another crystal's structure, with its cell estimated from like compounds, by learned potentials and a fit to DFT's volumes"}, "ground_state": {"method": "r²SCAN+rVV10", "program": "dft", "energy_above_hull_meV_per_atom": 1, "magnetic_order": "none"}, "notes_on_the_results": {"notes": ["Holes, whose edge lies at the zone-boundary point k = (0.5, 0.5, 0.5): 0.50 mₑ in the ab plane and 440 along c, with a harmonic mean of 0.75. Their density-of-states mass, with all bands and valleys, is 2.08 mₑ. Two bands meet at the edge, to within 5 meV.", "The gap of these bands, 0.89 eV, is well under HSE06's with spin–orbit coupling, 1.49, so their edges may be other states than the real ones, or have other shapes.", "The remaining notes are on the crystal's structure and ground state.", "At its size, the gap in r²SCAN+rVV10 is typically 20 to 40% too narrow, by our tests, and can be under half the real one."], "on_the_method": {"known_error": "These bands' gap is far from HSE06's, which our tests don't cover, and a light band's mass can then be off by a factor of two or more."}}, "run_times": {"this_property": ["r²SCAN+rVV10 single point with band energies, 2 runs (12 atoms, 64 k-points): 43 s (bands at 1 k-point) and 51 s (bands at 21 k-points) on 4 vCPUs (Intel Xeon).", "r²SCAN+rVV10 single point with band energies, 5 runs (12 atoms, 64 k-points): from 22 s (bands at 247 k-points) to 56 s (bands at 320 k-points) on 16 vCPUs, summing to 3.2 min.", "BoltzTraP2, band interpolation and Boltzmann transport (12 atoms, 4 bands, 560 irreducible k-points): 11 s on 4 vCPUs (AMD EPYC).", "Together these used 58 vCPU-minutes."]}}